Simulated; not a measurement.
{"what": "One Ar atom of 75 eV hits bare monoclinic HfO₂(-111), along the normal, as an ion from a plasma would", "aimed_at": "a point 0.1 Å from the highest Hf atom", "series": "Other records change one of the energy, the projectile, the angle, the aim and the surface.", "method": "Born–Oppenheimer dynamics on r²SCAN forces from plane-wave PAW DFT in VASP, at a cutoff of 400 eV, with the PAW files O_GW_new, Hf_sv_GW and Ar_GW, the Γ point, Gaussian smearing of 0.08 eV and no dipole correction. Our script moved the atoms by velocity Verlet, with a varying time step. The slab was relaxed in r²SCAN, to forces of 0.03 eV/Å, and starts at rest, with no thermal or zero-point motion. The Ar arrives as a neutral atom with 75 eV far from the surface, and stands for an ion that has been neutralised on its way in. The atoms at the slab's back are on weak springs, with friction and a mass of at least 16 daltons, so that they take up the shock as a deep solid would. Atoms over 4.6 Å to the side of the first contact have a weaker friction, which takes up what would have spread sideways, unless the projectile has touched them or they're off their sites. Spin-polarised states are tried as atoms come loose. They're also tried every 70 steps while a bond is broken. If a trial's state is lower, and the atom or group that gains the moment is loose, that gets the difference back as motion, having been pulled back by too high a state. Otherwise the difference is lost. Whatever comes clear of the slab is taken out of the cell, and its energy is corrected for the rest of its way by calculating it and the slab apart. The run ends 60 fs after the last atom had 1 eV or was on its way out, or at a limit of time or steps. It goes on for up to 510 fs after the hardest collision while a halogen, or a projectile heavier than He, is driven in and most of the energy is potential, since it may then rebound. If a bond has changed, an atom other than H is over 2 Å from its place, or the slab has gained or lost an atom, it's then relaxed with its back held, which is a sudden quench.", "surface": "The slab was cut from the bulk crystal, with 3 trilayers, of which the lowest is held. Its back is bare and relaxed. For this impact it was thickened by 3.2 Å of its crystal. The cell is Hf₄₈O₉₆, over 131 Å², and 12.0 Å thick. Here only 27 atoms count as its back, and the rest are free.", "known_errors": "This is one trajectory, and no yield or mean. The first collision changes smoothly with the aim and the energy, but what leaves and what damage stays can change wholly with a shift of a few tenths of an Å, as a real surface's vibrations would bring. The surface is undamaged, where one under a plasma is soon disordered. The electrons stay in their ground state, so an ion's neutralisation energy and any heating of the electrons are left out. Along the part of its path that lies no more than 1 Å outside the slab, Lindhard and Scharff's formula puts the projectile's loss to them at 1.3 eV (2% of its energy), which is only a rough guide for so slow an atom, and ignores the slab's gap, which should lessen it. The usual cells' sizes and frictions were tested with the learned potential NEP89 and a ZBL repulsion, on 780 impacts of Ar at 25 to 75 eV on 13 surfaces, against cells of about 800 to 1,500 atoms, which for the amorphous ones were wider but no deeper. The projectile's fate was the same in 97%, and the energy that it kept differed by a mean 0.4% of the impact's. Where either cell lost an atom off its top, both lost as many in about 70%. The counts of broken bonds differed by 28% of their mean. This sort of impact hasn't been checked against measurements.", "depths": "Depths count down from the host's top, which is the highest atom of its own elements in the slab at rest, outside any loose molecule, and are negative above that. Bonds are judged by distance.", "first_atoms_near_the_line_of_flight_in_r²SCAN": [{"atom": "O", "depth_Å": 0.0, "off_the_line_by_Å": 1.69, "bonded_to": "2 Hf", "its_shortest_bond_Å": 1.97, "Bader_charge_e": -1.19}, {"atom": "Hf", "depth_Å": 0.9, "off_the_line_by_Å": 0.1, "bonded_to": "6 O", "its_shortest_bond_Å": 1.97, "Bader_charge_e": 2.62}, {"atom": "O", "depth_Å": 2.5, "off_the_line_by_Å": 1.15, "bonded_to": "3 Hf", "its_shortest_bond_Å": 2.0, "Bader_charge_e": -1.28}, {"atom": "O", "depth_Å": 2.18, "off_the_line_by_Å": 1.94, "bonded_to": "4 Hf", "its_shortest_bond_Å": 2.11, "Bader_charge_e": -1.36}], "outcome_in_r²SCAN": "The Ar is reflected, and keeps 32.17 eV (42.9% of its energy). Nothing else leaves within 471 fs. No bond is left broken or new.", "the_trajectory_in_r²SCAN": {"fs": 471, "steps": 205, "the_projectile's_greatest_depth_Å": -0.29, "its_closest_approaches_Å": {"Hf": 1.26, "O": 1.86}, "what_came_clear": [{"what": "Ar", "through": "the top", "clear_after_fs": 45, "kinetic_energy_far_away_eV": 32.17, "degrees_from_the_normal": 9, "turned_by_degrees": 171, "cost_of_the_rest_of_its_way_when_taken_out_eV": 0.03}], "greatest_kinetic_energy_of_one_of_the_slab's_atoms_eV": {"O": {"in_the_trajectory": 7.36, "from_a_head-on_collision_of_two_free_atoms": 61.26}, "Hf": {"in_the_trajectory": 38.95, "from_a_head-on_collision_of_two_free_atoms": 44.83}}, "where_the_energy_is_at_the_end_eV": {"the_motion_of_all_that_left": 32.17, "the_motion_of_all_that_stayed": 9.89, "potential_energy": 17.2, "taken_up_by_friction": 16.61, "lost_by_the_total's_error": -0.86}, "some_steps": {"columns": ["fs", "the projectile's depth, Å", "its kinetic energy, eV", "its nearest atom, Å", "the slab's kinetic energy, eV", "the potential energy, eV"], "rows": [[0.7, -3.52, 75.02, "O 3.90", 0.0, -0.02], [4.1, -2.87, 75.04, "O 3.33", 0.0, -0.03], [7.5, -2.22, 74.94, "O 2.79", 0.0, 0.06], [10.9, -1.57, 73.98, "O 2.31", 0.01, 0.99], [14.4, -0.92, 65.93, "Hf 1.83", 0.19, 8.75], [19.3, -0.3, 2.62, "Hf 1.26", 10.82, 62.11], [20.8, -0.31, 3.69, "Hf 1.33", 23.38, 48.07], [27.3, -0.97, 31.05, "O 2.35", 39.72, 4.75], [32.6, -1.61, 32.02, "O 2.76", 37.16, 6.39], [37.8, -2.26, 32.19, "O 3.16", 34.87, 8.51], [43.0, -2.9, 32.2, "O 3.60", 32.74, 10.64], [84.2, null, null, null, 17.98, 25.45], [458.8, null, null, null, 10.21, 17.48]]}}, "the_hardest_collision": {"about": "The step with the greatest force on the projectile, before anything had left. Its potential energy counts from the slab at rest and the projectile far away, and is a single point in each method on r²SCAN's structures.", "fs": 19.3, "depth_Å": -0.3, "nearest_atom": "Hf", "distance_Å": 1.26, "r²SCAN_force_eV_per_Å": 224.3, "the_projectile's_kinetic_energy_eV": 2.62, "potential_energy_eV": {"r²SCAN": 62.11, "r²SCAN+rVV10": 61.93, "PBEsol": 60.7, "RPBE": 62.9}, "the_methods'_spread": "2.20 eV, which is 3% of the impact's energy"}, "starting_structure": {"about": "36 atoms at and beneath the first contact, relaxed in r²SCAN. All places are in Cartesian Å, with x and y from the aim, and z from the host's top. The line of flight crosses x = y = 0 at z = -0.90.", "cell": [[11.87, 0.0, 0.0], [-4.945, 11.033, 0.0], [0.0, 0.0, 26.0]], "r²SCAN_gap_on_these_k-points_eV": 4.42, "atoms": ["O 1.43 -0.90 0.00", "O -4.18 2.77 0.00", "O -1.24 1.86 -0.44", "O 4.37 -1.82 -0.44", "O -1.31 -1.90 -0.56", "O 4.96 1.78 -0.56", "O -0.65 5.46 -0.56", "Hf -0.09 -0.03 -0.90", "O 1.19 1.65 -0.96", "O -5.07 -2.03 -0.96", "O 1.32 -3.39 -1.17", "O -4.29 0.29 -1.17", "O 1.98 3.97 -1.17", "Hf -0.04 3.39 -1.18", "Hf -0.70 -3.96 -1.18", "Hf 2.52 -1.72 -1.43", "Hf -3.09 1.96 -1.43", "Hf -3.16 -1.50 -1.48", "Hf 3.10 2.18 -1.48", "O 3.52 0.17 -1.97", "O -2.08 3.85 -1.97", "O -2.74 -3.51 -1.97", "O -1.94 0.07 -2.18", "O 0.83 -0.79 -2.50", "O 0.01 3.03 -3.14", "O -0.65 -4.32 -3.14", "O 2.71 2.11 -3.54", "O -3.55 -1.57 -3.54", "O 2.85 -1.68 -3.76", "O -2.75 2.00 -3.76", "Hf 3.87 0.24 -4.08", "O -1.13 -1.82 -4.22", "Hf -2.24 0.02 -4.30", "Hf 0.82 -1.23 -4.49", "O -0.31 0.59 -4.62", "Hf 0.96 2.17 -4.77"]}, "run_times": ["r²SCAN relaxation in VASP (144 atoms): 2,528 s on 32 vCPUs (Intel Xeon).", "single points of a free atom or molecule in VASP, in several spin states (r²SCAN) (1 atoms): 32 s on 16 vCPUs (AMD EPYC).", "a leg of a r²SCAN trajectory in VASP, 3 runs (145 atoms): 4,783 to 7,583 s each on 32 vCPUs (AMD EPYC).", "single points in VASP (r²SCAN, r²SCAN+rVV10, PBEsol, RPBE), 2 runs (144 to 145 atoms): 453 to 798 s each on 32 vCPUs (AMD EPYC, Intel Xeon).", "single points of a free atom or molecule in VASP, in several spin states (r²SCAN, r²SCAN+rVV10, PBEsol, RPBE) (1 atoms): 54 s on 16 vCPUs (AMD EPYC).", "r²SCAN relaxation in VASP, after an impact (144 atoms): 1,894 s on 32 vCPUs (AMD EPYC).", "r²SCAN single point in VASP, with Bader's charges by critic2 (144 atoms): 340 s on 32 vCPUs (Intel Xeon)."]}